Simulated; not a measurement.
{"formula": "Mg2(SeO3)F2", "space_group": "Pnma", "property": "lattice thermal conductivity", "of": {"temperature_K": 300}, "method": {"name": "the phonons' Boltzmann equation with three-phonon, four-phonon and isotope scattering, and wave-like tunnelling between branches, on forces from r²SCAN", "program": "The DFT code, phono3py 4.13 and FourPhonon 1.3, with our own scripts for the force constants", "known_error": "In our test of r²SCAN near 300 K on 44 crystals that are bonded in three dimensions, it lay typically 13% above single crystals' measured values and 50% above polycrystals', and one in ten was off by a factor of 2."}, "notes": ["The crystal is taken as perfectly ordered, and any mixing of its elements on one kind of site, as in a solid solution, would usually lower the conductivity, and greatly if their masses differ widely.", "The conductivity is a mean over directions, for the perfect lattice as it is at 0 K, whether or not that survives to this temperature.", "The force constants were fitted to the forces in 46 randomly displaced supercells, with Born charges found by perturbation theory with r²SCAN.", "The strongest bonds set the cubic forces' share, which says little of a loosely held atom.", "The carriers' medians are weighted by the heat that each mode carries, and that of the free path needn't be the product of the other two. These medians follow whichever modes still carry the heat, so more scattering can raise them.", "Branches are counted from the lowest at each wavevector.", "The phonons' mesh has 175 wavevectors, and a listed mode's share of the heat is that of all its equivalent wavevectors together. The modes nearest Γ also stand for the longer waves that the mesh misses, so their shares, and those of the lowest frequencies, depend on the mesh.", "Tunnelling between branches is in the conductivity, and is left out of the shares of the heat and of the medians. Tunnelling isn't calculated again for any figure in grains, with one isotope or without four-phonon scattering.", "The grains' walls are taken to scatter every phonon.", "Wavevectors q are in the reciprocal axes of the conventional cell.", "The remaining notes are on the crystal's structure and ground state.", "The gap in r²SCAN is typically 20 to 30% too narrow, by our tests."], "structure": {"cell": {"a": 7.157, "b": 10.107, "c": 5.193}, "sites": [["Mg", "8d", 0.0939, 0.0628, 0.247], ["Se", "4c", 0.3193, 0.25, 0.8478], ["O", "4c", 0.1631, 0.25, 0.1027], ["O", "8d", 0.0407, 0.621, 0.4273], ["F", "8d", 0.159, 0.5417, 0.9252]], "relaxed_in": "r²SCAN", "starting_structure": "a guess, made by putting other elements into another crystal's structure, and relaxing or resizing it with learned potentials"}, "values": {"conductivity_W_per_m_K": 6.6, "conductivity_by_axis_W_per_m_K": {"a": 5.8, "b": 8.3, "c": 5.7}, "isotopically_pure_conductivity_W_per_m_K": 6.7, "conductivity_in_100_nm_grains_W_per_m_K": 4.7, "lattice_thermal_diffusivity_mm2_per_s": 2.4, "isochoric_heat_capacity_MJ_per_m3_K": 2.71, "heat_carriers": {"median_free_path_nm": 34, "median_speed_km_per_s": 3.2, "median_lifetime_ps": 8.7, "percent_of_heat_capacity_that_carries_half_the_heat": 0.88}, "frequency_below_which_heat_is_carried_cm-1": {"50%": 72, "90%": 225}, "percent_of_heat_by_frequency_cm-1": {"0 to 50": 31, "50 to 100": 38, "100 to 150": 13, "150 to 200": 5, "200 to 250": 5, "250 to 300": 3, "over 300": 5}, "percent_of_heat_by_branch": {"1": 22, "2": 24, "3": 19, "4": 4, "5": 6, "6": 1, "7 to 96": 24}, "modes_that_carry_the_most_heat": [{"branch": 2, "at": "q = (0, 1/5, 0)", "equivalent_wavevectors": 2, "frequency_cm-1": 25, "speed_km_per_s": 3.8, "lifetime_ps": 110, "percent_of_heat": 4.2}, {"branch": 2, "at": "q = (1/5, 0, 0)", "equivalent_wavevectors": 2, "frequency_cm-1": 36, "speed_km_per_s": 3.7, "lifetime_ps": 57, "percent_of_heat": 3.5}, {"branch": 3, "at": "q = (0, 0, 1/7)", "equivalent_wavevectors": 2, "frequency_cm-1": 49, "speed_km_per_s": 5.0, "lifetime_ps": 26, "percent_of_heat": 2.8}, {"branch": 3, "at": "q = (1/5, 1/5, 0)", "equivalent_wavevectors": 4, "frequency_cm-1": 70, "speed_km_per_s": 5.6, "lifetime_ps": 12, "percent_of_heat": 2.7}, {"branch": 3, "at": "q = (0, 1/5, 1/7)", "equivalent_wavevectors": 4, "frequency_cm-1": 67, "speed_km_per_s": 5.8, "lifetime_ps": 12, "percent_of_heat": 2.6}, {"branch": 3, "at": "q = (0, 1/5, 0)", "equivalent_wavevectors": 2, "frequency_cm-1": 46, "speed_km_per_s": 6.8, "lifetime_ps": 20, "percent_of_heat": 2.5}, {"branch": 1, "at": "q = (1/5, 1/5, 1/7)", "equivalent_wavevectors": 8, "frequency_cm-1": 50, "speed_km_per_s": 3.2, "lifetime_ps": 19, "percent_of_heat": 2.5}, {"branch": 1, "at": "q = (0, 1/5, 1/7)", "equivalent_wavevectors": 4, "frequency_cm-1": 41, "speed_km_per_s": 3.5, "lifetime_ps": 24, "percent_of_heat": 2.0}], "heat_capacity_weighted_anharmonic_linewidth_percent_of_frequency": 1.4, "cubic_forces_at_classical_thermal_displacements_percent_of_harmonic": 15, "four_phonon_percent_of_heat_carrying_phonons_scattering": 4, "tunnelling_percent_of_conductivity": 8}, "ground_state": {"method": "r²SCAN", "program": "dft", "energy_above_hull_meV_per_atom": 0, "magnetic_order": "none"}, "notes_on_the_results": {"notes": ["The conductivity would be 4% higher without four-phonon scattering, and unchanged in the relaxation-time approximation.", "Our own correction for the longest sound waves, which phono3py's mesh samples poorly, gives 14% of the conductivity.", "A separate calculation of its harmonic spectrum, by frozen waves, found no imaginary mode at its own wavevectors."]}, "run_times": {"this_property": ["Drawing of randomly displaced supercells: 3 s on 4 vCPUs (AMD EPYC).", "r²SCAN single point, 50 runs: from 9 s (96 atoms, 3 k-points) to 97 s (160 atoms, 6 k-points) on 16 vCPUs, summing to 25 min.", "r²SCAN DFPT permittivity and Born charges with their ground state (32 atoms, 36 k-points): 2.2 min on 16 vCPUs (AMD EPYC).", "phono3py and FourPhonon, phonon Boltzmann transport with three-phonon scattering and randomly sampled four-phonon processes, after a fit of force constants to given forces (32 atoms, 175 three-phonon q-points): 4.9 min on 16 vCPUs (AMD EPYC).", "Together these used 8.5 vCPU-hours."]}}